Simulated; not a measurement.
{"film": "amorphous InGaZnO₄ of low density (5.53 g/cm³)", "defect": "one Cl in place of an O", "series": "Cl atoms in place of O in amorphous InGaZnO₄ of low density (5.53 g/cm³), from site to site", "method": "Plane-wave PAW DFT in our DFT code, at the one k-point (¼, ¼, ¼) and at the film's own fixed lattice. r²SCAN found the structures, with the middle of a smooth cutoff at 330 eV in the searches and then at 540 eV. HSE06, DD-PBE0 and HISS are single points at those structures, at 510 eV. DD-PBE0 has 1/ε∞ = 0.292 of exact exchange, by the film's calculated ε∞, and HISS is a double range-separated hybrid. An even number of electrons was relaxed without spin, and then tested for a lower magnetic state in r²SCAN, but not in the hybrids. \"HSE06, relaxed\" is no single point, but has each structure converged again in HSE06. At each charge DFT relaxed starting structures about the site. Where a first round of those gave a form of the wanted sort, with an even number of electrons, a learned potential proposed more. The lowest form of that sort was taken, which needn't be the lowest in the cell. Where hops were searched, it then settled, step by step, into any lower minimum that it reaches with its charge kept, either over less than 0.2 eV or, if that minimum is no hop away, by a way no higher than its lowest hop. The film wasn't annealed about it. At +1 it's the ion Cl⁻ at the chosen O's site, or within 2.5 Å of it. At −1, r²SCAN searched for a form that traps two further electrons on metals, of which one lies within 4.2 Å of that site or of the ion. Where there is none, or the level (+1/−1) lies over the conduction edge, it's a shallow donor as far as this search shows, and any such trap is at most metastable. Its starts had the ion at or beside its site, so that form and level are for an ion that has had no time to diffuse away. Parting into a neutral vacancy and a distant ion is often lower, and is estimated apart, where both were calculated. That adds the vacancy's formation energy to that of the added ion that is its cell's lowest in r²SCAN, with no interaction or barrier. Charge 0 wasn't searched, since all three traps of one electron that we tested gave it to the band in a larger cell. A hop moves the defect by over 1.5 Å, or changes which anions are bonded to each other. It keeps its charge all the way, and in r²SCAN has a barrier back of at least 0.15 eV. Ways on which the charge leaves for a band weren't aimed at, and don't count. A move of under 2.5 Å counts only if the ion both loses a metal and gains one. Changing places with an O was hardly searched. A hop may only cross the void that it's in, and leaving that can take several times as much, so the lowest doesn't show how mobile it is. Its hops were aimed at places between the film's atoms. Most leave its own site vacant, though an O may move in. Those by way of a second vacancy, which may be far lower, weren't searched. A hop's barrier is r²SCAN's highest saddle over the start, with no zero-point energy or correction for images. Where it has several, those within 0.1 eV of that one were tested too, and some lower ones, as where its prefactor is large. Its rate adds the waiting time over any of them that lengthens the wait by a quarter or more in some method. An untested one may still be the slowest. A rate is along that one way, and counts no time in any minimum but the start. A hop's end may fall further. A single hop may be undone, so these aren't the activation energies of diffusion. Climbing-image nudged elastic bands (NEBs) ran towards the likeliest neighbouring minima. A saddle was sought at each hump, and any that converged was relaxed down both sides, until saddles, or NEBs with no hump, joined the two ends, or a few rounds had run. The lowest hops found are given, with each sort of end in turn. Rates are from harmonic transition-state theory with quantum modes and no thermal expansion, times Skodje and Truhlar's tunnelling factor for a parabolic barrier. A prefactor is one saddle's rate divided by exp(−barrier/kT), so it includes the zero-point energy, which the barrier leaves out. Every method's rate has r²SCAN's prefactor, in which any other mode within 15 cm⁻¹ of zero counts as 15. The modes are the whole cell's, at the lower cutoff. Structures and charges are r²SCAN's. A way that was still unjoined after a few rounds of NEBs was dropped, unless those put it under every joined hop, in which case more were run. In, Ga and Zn count as bonded to O, F or N within 2.65, 2.35 and 2.5 Å, and to Cl within 0.35 more. Two anions are bonded within 2.1 Å, or 2.3 with Cl. A metal's count of O leaves out an added O₂. Its bond to O is broken or made if it passes that length by 0.15 Å on both sides.", "film's_making": "The film is modelled by 8 cubic, periodic and stoichiometric cells of 168 atoms, with no surface and no hydrogen of their own. A learned potential cooled each from a melt, at 10 K/ps from 1,900 to 700 K, in a swollen box that it then released, which left it less dense, with wider voids. r²SCAN relaxed the cells to zero pressure, though a cube keeps a shear stress of about 1 GPa, and aged them: it put a vacancy (neutral, and +2) or a proton at each O, or a hydride beside each metal atom, relaxed, undid that and relaxed again, and kept any form that was over 0.04 eV lower with no O–O or metal–metal bond. A wider search can still find lower ones. A sputtered or ALD film isn't made so, and its structure may differ.", "known_errors": "At 14 sites of seven such defects in two compositions, r²SCAN's search was repeated with about twice the starts and paths. Two, of F and Cl in an O's place, found lower starts and hadn't ended. Of the others' 14 lowest barriers, eight stayed within 0.05 eV, and six fell, by 3 to 23%, so a lower hop is often missed. Converged again in cells four times as large, in r²SCAN at the lower cutoff, 13 barriers moved by 0.06 eV (root mean square; 4% of their mean), and one of them by about 20%. Another, which moves 26 atoms, didn't converge there. At the same structures, 94 r²SCAN barriers, none of them O₂'s, differed in VASP by 0.05 eV (root mean square; 4% of their mean), and the oxide ion's by 9%. Against the RPA at the same structures, 131 barriers of F, Cl, N₂ and the oxide ion differed by 8% in r²SCAN, 4% in HSE06, 5% in DD-PBE0 and 14% in HISS (root mean squares, over their mean of 1.3 eV). These defects' prefactors weren't tested, and nor was the harmonic approximation.", "lab_check": "We know of no measured barrier or rate that is surely this defect's, so these values are unchecked.", "cell": {"atoms": "In24 Ga24 Zn24 O96", "side_Å": 13.11, "film's_density_g/cm³": 5.53}, "site": "cell 1, site 111 (InGa2), an O that was chosen at random, apart from its cell's others", "charges": [{"charge": "+1", "start": {"it_is": "a chloride ion", "its_anions": [{"atom": "Cl", "its_metals_(and_how_many_O_each_has)": "Ga at 2.25 Å (3 O), In at 2.56 Å (5 O)", "Bader_charge_e": -0.63}]}, "search": "18 relaxations at neighbouring places, 8 NEBs and 8 saddles, some of which may be the same", "hops": [{"hop": "Cl moves to another place", "its_move_Å": 2.36, "its_metals": {"kept": "In", "lost": "Ga", "gained": "Zn2"}, "from_its_site_at_the_start_and_the_end_Å": [0.6, 2.8], "an_O_ends_within_1_Å_of_where_it_was": false, "saddles_on_the_way": 2, "film's_change": {"furthest_move": "Cl by 2.36 Å", "move_over_0.5_Å": "1 Cl and 1 Ga", "bonds_made": "1 Ga–O"}, "saddle": {"its_unstable_mode_moves_most": "Cl", "its_anions": [{"atom": "Cl", "its_metals_(and_how_many_O_each_has)": "In at 2.47 Å (5 O)", "Bader_charge_e": -0.68}], "atoms_within_3.5_Å_of_the_moving_Cl_xyz": "Cl 0.00 0.00 0.00; In 0.41 1.00 -2.22; O 1.21 -1.22 2.17; O -1.67 1.31 -2.02; O 1.40 -2.57 -0.46; O -1.38 2.45 1.22; Ga 2.40 -1.81 0.87; O 2.30 -0.32 -2.26; Zn -0.51 -3.25 -0.27; Ga 1.33 -2.01 -2.27; Ga -0.22 -2.35 2.41; Zn -1.92 2.72 -0.63; O 0.09 -0.86 -3.33; O -1.64 -2.79 1.27; O 1.24 2.84 -1.63", "imaginary_wavenumber_cm⁻¹": 63}, "end": {"it_is": "a chloride ion", "its_anions": [{"atom": "Cl", "its_metals_(and_how_many_O_each_has)": "Zn at 2.53 Å (4 O), Zn at 2.75 Å (4 O), In at 2.97 Å (5 O)", "Bader_charge_e": -0.7}]}, "end_over_the_start_eV": {"r²SCAN": 0.08, "HSE06": 0.12, "DD-PBE0": 0.12, "HISS": 0.19, "HSE06, relaxed": 0.11}, "barrier_eV": {"r²SCAN": 0.28, "HSE06": 0.27, "DD-PBE0": 0.26, "HISS": 0.27, "HSE06, relaxed": 0.26}, "barrier's_range_across_methods": {"eV": 0.03, "percent_of_their_mean": 10}, "zero-point_change_eV": -0.01, "rates": {"100 °C": {"prefactor_THz": 10.0, "log10_of_the_rate_per_second": {"r²SCAN": 9.2, "HSE06": 9.4, "DD-PBE0": 9.5, "HISS": 9.3, "HSE06, relaxed": 9.5}, "range_in_decades": 0.4}, "250 °C": {"prefactor_THz": 10.0, "log10_of_the_rate_per_second": {"r²SCAN": 10.3, "HSE06": 10.5, "DD-PBE0": 10.5, "HISS": 10.4, "HSE06, relaxed": 10.5}, "range_in_decades": 0.3}, "400 °C": {"prefactor_THz": 11.0, "log10_of_the_rate_per_second": {"r²SCAN": 10.9, "HSE06": 11.0, "DD-PBE0": 11.1, "HISS": 11.0, "HSE06, relaxed": 11.1}, "range_in_decades": 0.2}}}], "barriers_of_the_other_hops_that_were_found,_in_r²SCAN_at_the_lower_cutoff_eV": [2.32, 3.34]}], "note_on_the_runs": "A run of rough relaxations has up to four, with the time of all and the steps of the longest.", "run_times": ["rough r²SCAN relaxations of a search, in our DFT code, 5 runs (168 atoms): 379 to 857 s each on 4 vCPUs (AMD EPYC).", "rough r²SCAN bands, with their saddles and descents, in our DFT code, 8 runs (168 atoms): 1,201 to 4,933 s each on 4 vCPUs (AMD EPYC, Intel Xeon).", "r²SCAN saddle search and single point, in our DFT code (168 atoms): 737 s on 8 vCPUs (Intel Xeon).", "single points in HSE06, DD-PBE0, HISS, with the search for lower states, in our DFT code, 2 runs (168 atoms): 45 to 47 s each on one H100.", "HSE06 saddle search and single point, in our DFT code (168 atoms): 32 s on one H100.", "r²SCAN relaxation and single point, in our DFT code (168 atoms): 374 s on 8 vCPUs (Intel Xeon).", "HSE06 relaxation and single point, in our DFT code (168 atoms): 25 s on one H100.", "the whole cell's rough r²SCAN force constants, by finite differences, in our DFT code, 2 runs (168 atoms): 187 to 228 s each on one H100."]}